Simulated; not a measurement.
{"film": "amorphous In–Al–Zn oxide (In:Al:Zn = 3:1:2)", "defect": "one H in an oxygen vacancy", "series": "Single H atoms in oxygen vacancies in amorphous In–Al–Zn oxide (In:Al:Zn = 3:1:2), from site to site", "method": "Plane-wave PAW DFT in our DFT code, at the one k-point (¼, ¼, ¼) and at the film's own fixed lattice. r²SCAN found the structures, with the middle of a smooth cutoff at 330 eV in the searches and then at 540 eV. HSE06, DD-PBE0 and HISS are single points at those structures, at 510 eV. DD-PBE0 has 1/ε∞ = 0.274 of exact exchange, by the film's calculated ε∞, and HISS is a double range-separated hybrid. An even number of electrons was relaxed without spin, and then tested for a lower magnetic state in r²SCAN, but in the hybrids only at saddles with a narrow gap. \"HSE06, relaxed\" is no single point, but has each structure converged again in HSE06. At each charge DFT relaxed starting structures about the site, and for a full shell that stayed there a learned potential proposed more. The lowest form at the site was taken, which needn't be the lowest in the cell. Where hops were searched, it then settled, step by step, into any lower minimum that it reaches with its electrons kept, either over less than 0.2 eV or, if that minimum is no hop away, by a way no higher than its lowest hop. Values are for the settled form unless they say otherwise. Only forms with the H on metal were searched, and a hydroxyl beside trapped electrons may lie lower, as one did by 1.1 eV in r²SCAN in a cell of amorphous SnO₂. Further electrons count as the defect's if a metal within 4.2 Å of the H has a good share of them, so their trap may be a new bond beside it. Some starts at −1 moved metals, an O or the H by 1 to 3 Å to make room for one, and how fast such a form arises is unknown. The learned potential followed up only the first round of those starts, and only where that gave a new or lower form. A hop moves an O or H by over 1.5 Å to another site, or changes what an H is bonded to. It keeps any trapped electrons at every minimum and saddle on its way, and in r²SCAN has a barrier back of at least 0.15 eV. Its barrier is r²SCAN's highest saddle over the start, with no zero-point energy or correction for images. Where it has several, those within 0.1 eV of that one were tested too, and some lower ones, as where its prefactor is large. Its rate adds the waiting time over any of them that lengthens the wait by a quarter or more in some method. An untested one may still be the slowest. A rate is along that one way, and counts no time in any minimum but the start. A hop's end may fall further. A single hop may be undone, so these aren't the activation energies of diffusion. Climbing-image nudged elastic bands (NEBs) ran towards the likeliest neighbouring minima. A saddle was sought at each hump, and any that converged was relaxed down both sides, until saddles, or NEBs with no hump, joined the two ends, or a few rounds had run. The lowest hops found are given, with each sort of end in turn. Rates are from harmonic transition-state theory with quantum modes and no thermal expansion, times Skodje and Truhlar's tunnelling factor for a parabolic barrier. A prefactor is one saddle's rate divided by exp(−barrier/kT), so it includes the zero-point energy, which the barrier leaves out. Every method's rate has r²SCAN's prefactor, in which any other mode within 15 cm⁻¹ of zero counts as 15. The modes are the whole cell's, at the lower cutoff. Structures and charges are r²SCAN's. A metal counts as bonded to O and to H within 2.65 and 2.45 Å for In, 2.35 and 2.2 Å for Al and 2.5 and 2.25 Å for Zn. A bond to O is broken or made if it passes that by 0.15 Å on both sides. Coordinates are in Å from the O, the vacant site, the H or the middle of two H.", "film's_making": "The film is modelled by 6 cubic and periodic cells of 154 atoms, with no surface and no hydrogen of their own. They're fully oxidised (In at +3, Al at +3, Zn at +2), so no cation dopes them, and they have no carriers. A learned potential cooled each from a melt, at 30 K/ps from 1,900 to 700 K, at no pressure. Its cations began mixed at random, and cells so small can't show whether they would separate. r²SCAN relaxed the cells to zero pressure, though a cube keeps a shear stress, mostly of 1 to 2 GPa, and aged them: it put a vacancy (neutral, and +2) or a proton at each O, or a hydride beside each metal atom, relaxed, undid that and relaxed again, and kept forms that were over 0.04 eV lower with no O–O or metal–metal bond. A wider search can still find lower ones. A sputtered or ALD film isn't made so, and its structure may differ.", "known_errors": "A random sample of defects was repeated, across some tens of amorphous oxides of In or Sn with various other cations. At the same structures, 55 r²SCAN barriers differed in VASP by 0.04 eV (root mean square; 5% of their mean). Against the RPA at the same structures, 227 barriers differed by 14% of their mean in r²SCAN, 8% in HSE06, 7% in DD-PBE0 and 18% in HISS (root mean squares). On average r²SCAN's were 7% lower, and HISS's 7% higher. The following tests are of the same methods in amorphous In–Ga–Zn oxides, and not in this film. At 34 sites r²SCAN's search was repeated with twice the effort and another seed. Of their 50 lowest barriers, 37 stayed within 0.05 eV. The rest moved by a median of 24%, and three several-fold, mostly as the defect began in another form. At the full cutoff and with opposite finite differences, 12 hops' r²SCAN prefactors moved by 0.08 of a decade (root mean square; 20%), but the harmonic approximation itself wasn't tested. Converged again in cells eight times as large, in r²SCAN at the lower cutoff, 61 barriers moved by 0.10 eV (root mean square; 12% of their mean), and most where the defect rearranges the film widely. Nine more had saddles whose filled level lay over r²SCAN's conduction edge or within 0.3 eV of it, and at least four of those ionised. Even with their electrons kept at the defect, the nine fell by 25% on average (17% in HSE06 at those structures), and two by over 75%.", "lab_check": "Nothing that this method gives for defects in this film has been checked against measurements. Against six measured amorphous oxides with Sn or Mg, HSE06's gaps were on average 31% too narrow, and HISS's and DD-PBE0's 12 and 15% off (root mean squares). What follows is of the same method in oxides of In, Ga and Zn alone. We found no measured barrier or rate that is known to be this defect's, so these values are unchecked. Models of films' anneals and transistors' drift that were built on like calculations have missed their tests against measurements.", "cell": {"atoms": "In33 Al11 Zn22 O88", "side_Å": 12.46, "film's_density_g/cm³": 5.88}, "site": "cell 4, site 138 (In3Zn), an O that was chosen at random, apart from its cell's others", "charges": [{"charge": "+1", "start": {"vacant_O_site_in_the_perfect_film": {"its_metals_(and_how_many_O_each_has)": "In at 2.07 Å (5 O), In at 2.13 Å (6 O), Zn at 2.17 Å (5 O), In at 2.53 Å (6 O)", "Bader_charge_e": -1.28, "electron's_potential_energy_over_the_mean_at_O_eV": 0.2}, "hydrogen_is": "H on metal", "hydrogen": [{"nearest_O_Å": 2.619, "its_metals": "In at 1.84 Å (4 O), In at 1.93 Å (5 O)", "Bader_charge_e": -0.44}]}, "search": "36 relaxations at neighbouring places, 20 NEBs and 24 saddles", "hops": [{"hop": "from H on metal to a hydroxyl", "saddles_on_the_way": 1, "H_moves_Å": [1.81], "film's_change": {"furthest_move": "In by 0.35 Å"}, "saddle": {"its_unstable_mode_moves_most": "H", "hydrogen": [{"nearest_O_Å": 1.477, "its_metals": "In at 1.92 Å (4 O)", "Bader_charge_e": -0.04}], "atoms_within_3.5_Å_of_the_moving_H_xyz": "H 0.00 0.00 0.00; O 0.19 -1.42 0.35; In -1.27 1.39 0.37; O -2.60 -0.31 0.23; In 2.14 -1.46 -0.48; In 0.97 1.58 -1.89; In -1.57 -2.19 -0.71; O 2.34 0.06 -1.87; In 0.18 -2.10 2.51; O 3.24 0.02 0.80; O -1.03 -0.61 3.21; O 1.97 2.82 -0.35; Zn 2.53 1.98 1.35", "imaginary_wavenumber_cm⁻¹": 1135}, "end": {"hydrogen_is": "a hydroxyl", "hydrogen": [{"nearest_O_Å": 0.983, "next_O_Å": 2.65, "between_those_O_Å": 3.06, "nearest_O's_metals": "In at 2.20 Å (5 O), In at 2.32 Å (6 O), In at 2.32 Å (5 O)", "Bader_charge_e": 0.53}], "trapped_electrons": {"of_the_highest_filled_level": "In with 4 O has 21% (and gains 0.76 e), In with 5 O has 11% (and gains 0.31 e)", "closest_of_those_metals": "In–In at 2.94 Å, against 3.39 in the perfect film"}}, "end_over_the_start_eV": {"r²SCAN": 0.04, "HSE06": 0.02, "DD-PBE0": 0.06, "HISS": 0.28}, "barrier_eV": {"r²SCAN": 0.83, "HSE06": 0.9, "DD-PBE0": 0.94, "HISS": 1.17}, "barrier's_range_across_methods": {"eV": 0.34, "percent_of_their_mean": 36}, "zero-point_change_eV": -0.1, "rates": {"100 °C": {"prefactor_THz": 1100.0, "log10_of_the_rate_per_second": {"r²SCAN": 3.9, "HSE06": 2.9, "DD-PBE0": 2.3, "HISS": -0.7}, "range_in_decades": 4.6, "H's_rate_over_D's": 3.2}, "250 °C": {"prefactor_THz": 400.0, "log10_of_the_rate_per_second": {"r²SCAN": 6.6, "HSE06": 5.9, "DD-PBE0": 5.5, "HISS": 3.3}, "range_in_decades": 3.3, "H's_rate_over_D's": 2.1}, "400 °C": {"prefactor_THz": 260.0, "log10_of_the_rate_per_second": {"r²SCAN": 8.2, "HSE06": 7.7, "DD-PBE0": 7.3, "HISS": 5.7}, "range_in_decades": 2.6, "H's_rate_over_D's": 1.8}}}, {"hop": "from H on metal to a hydroxyl", "saddles_on_the_way": 1, "H_moves_Å": [2.52], "film's_change": {"furthest_move": "Zn by 0.79 Å", "move_over_0.5_Å": "1 Zn and 1 In", "bonds_broken": "2 In–O and 1 Zn–O", "bonds_made": "1 Zn–O"}, "saddle": {"its_unstable_mode_moves_most": "H", "hydrogen": [{"nearest_O_Å": 1.453, "its_metals": "In at 1.96 Å (4 O), In at 2.08 Å (5 O)", "Bader_charge_e": -0.02}], "atoms_within_3.5_Å_of_the_moving_H_xyz": "H 0.00 0.00 0.00; O 1.14 0.89 -0.19; In -1.87 -0.40 0.44; In 0.21 -0.31 -2.04; Zn 1.89 0.09 1.48; O -1.27 1.57 1.44; O -1.16 1.21 -2.12; O 1.60 -1.78 -1.78; In 0.38 2.97 0.20; O 0.73 -0.22 2.97; O 2.54 -1.82 0.88; Zn -0.97 0.70 3.14; O -3.20 1.07 -0.41; O -0.51 -3.39 0.49", "imaginary_wavenumber_cm⁻¹": 1214}, "end": {"hydrogen_is": "a hydroxyl", "hydrogen": [{"nearest_O_Å": 1.028, "next_O_Å": 1.58, "between_those_O_Å": 2.61, "nearest_O's_metals": "Zn at 2.05 Å (4 O), In at 2.29 Å (6 O), In at 2.47 Å (5 O), In at 2.54 Å (6 O)", "Bader_charge_e": 0.61}], "trapped_electrons": {"of_the_highest_filled_level": "In with 3 O has 24% (and gains 0.74 e), In with 5 O has 13% (and gains 0.35 e)", "closest_of_those_metals": "In–In at 2.76 Å, against 3.39 in the perfect film"}}, "end_over_the_start_eV": {"r²SCAN": -0.23, "HSE06": -0.38, "DD-PBE0": -0.35, "HISS": -0.22}, "barrier_eV": {"r²SCAN": 1.29, "HSE06": 1.37, "DD-PBE0": 1.42, "HISS": 1.67}, "barrier's_range_across_methods": {"eV": 0.38, "percent_of_their_mean": 26}, "zero-point_change_eV": -0.1, "rates": {"100 °C": {"prefactor_THz": 1300.0, "log10_of_the_rate_per_second": {"r²SCAN": -2.3, "HSE06": -3.4, "DD-PBE0": -4.1, "HISS": -7.4}, "range_in_decades": 5.1, "H's_rate_over_D's": 3.4}, "250 °C": {"prefactor_THz": 420.0, "log10_of_the_rate_per_second": {"r²SCAN": 2.2, "HSE06": 1.4, "DD-PBE0": 0.9, "HISS": -1.4}, "range_in_decades": 3.6, "H's_rate_over_D's": 2.1}, "400 °C": {"prefactor_THz": 270.0, "log10_of_the_rate_per_second": {"r²SCAN": 4.8, "HSE06": 4.2, "DD-PBE0": 3.8, "HISS": 2.0}, "range_in_decades": 2.8, "H's_rate_over_D's": 1.8}}}, {"hop": "from H on metal to a hydroxyl", "saddles_on_the_way": 1, "H_moves_Å": [3.47], "film's_change": {"furthest_move": "In by 0.70 Å", "move_over_0.5_Å": "1 In and 1 O", "bonds_broken": "2 In–O and 1 Al–O", "bonds_made": "2 Zn–O"}, "saddle": {"its_unstable_mode_moves_most": "H", "hydrogen": [{"nearest_O_Å": 1.526, "its_metals": "In at 1.91 Å (4 O)", "Bader_charge_e": 0.04}], "atoms_within_3.5_Å_of_the_moving_H_xyz": "H 0.00 0.00 0.00; O 0.90 0.50 1.13; In -1.57 0.39 -1.01; Zn -0.72 1.63 1.50; Zn 2.15 0.94 -0.31; O -0.97 2.52 -0.21; O -1.50 -1.71 1.65; O -0.23 -2.64 -1.18; O 1.50 1.78 -1.96; O 2.82 -1.01 -0.78; O -3.14 0.76 0.63; In -0.27 -3.16 0.91; O 1.62 -2.39 1.70; In 1.86 -0.36 2.81", "imaginary_wavenumber_cm⁻¹": 1048}, "end": {"hydrogen_is": "a hydroxyl", "hydrogen": [{"nearest_O_Å": 0.973, "next_O_Å": 2.27, "between_those_O_Å": 2.89, "nearest_O's_metals": "Zn at 2.03 Å (5 O), In at 2.12 Å (6 O), Zn at 2.25 Å (5 O)", "Bader_charge_e": 0.59}], "trapped_electrons": {"of_the_highest_filled_level": "In with 3 O has 25% (and gains 0.74 e), In with 5 O has 13% (and gains 0.35 e)", "closest_of_those_metals": "In–In at 2.75 Å, against 3.39 in the perfect film"}}, "end_over_the_start_eV": {"r²SCAN": -0.7, "HSE06": -0.84, "DD-PBE0": -0.84, "HISS": -0.76}, "barrier_eV": {"r²SCAN": 1.4, "HSE06": 1.55, "DD-PBE0": 1.62, "HISS": 1.92}, "barrier's_range_across_methods": {"eV": 0.52, "percent_of_their_mean": 32}, "zero-point_change_eV": -0.12, "rates": {"100 °C": {"prefactor_THz": 730.0, "log10_of_the_rate_per_second": {"r²SCAN": -4.0, "HSE06": -6.1, "DD-PBE0": -7.0, "HISS": -11.0}, "range_in_decades": 7.0, "H's_rate_over_D's": 2.9}, "250 °C": {"prefactor_THz": 260.0, "log10_of_the_rate_per_second": {"r²SCAN": 1.0, "HSE06": -0.5, "DD-PBE0": -1.2, "HISS": -4.0}, "range_in_decades": 5.0, "H's_rate_over_D's": 2.0}, "400 °C": {"prefactor_THz": 170.0, "log10_of_the_rate_per_second": {"r²SCAN": 3.8, "HSE06": 2.6, "DD-PBE0": 2.1, "HISS": -0.1}, "range_in_decades": 3.9, "H's_rate_over_D's": 1.7}}}], "notes": ["At the start, relaxing in HSE06 led to another structure, with a move of 0.7 Å, so that has no value."]}], "note_on_the_runs": "A run of rough relaxations has up to four, with the time of all and the steps of the longest.", "run_times": ["rough r²SCAN relaxations of a search, in our DFT code, 9 runs (154 atoms): 378 to 932 s each on 4 vCPUs (AMD EPYC, AMD EPYC 9755, Intel Xeon).", "rough r²SCAN bands, with their saddles and descents, in our DFT code, 20 runs (154 atoms): 391 to 4,775 s each on 4 vCPUs (AMD EPYC, AMD EPYC 9755, Intel Xeon).", "r²SCAN saddle search and single point, in our DFT code, 3 runs (154 atoms): 219 to 263 s each on 8 vCPUs (AMD EPYC 9755).", "single points in HSE06, DD-PBE0, HISS, with the search for lower states, in our DFT code, 6 runs (154 atoms): 35 to 53 s each on one H100.", "HSE06 saddle search and single point, in our DFT code, 3 runs (154 atoms): 27 to 46 s each on one H100.", "r²SCAN relaxation and single point, in our DFT code, 3 runs (154 atoms): 159 to 229 s each on 8 vCPUs (AMD EPYC 9755).", "HSE06 relaxation and single point, in our DFT code, 3 runs (154 atoms): 22 to 33 s each on one H100.", "the whole cell's rough r²SCAN force constants, by finite differences, in our DFT code, 4 runs (154 atoms): 152 to 299 s each on one H100."]}